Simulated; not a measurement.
{"formula": "Na8HfSb4", "space_group": "Fd-3m", "property": "band gap", "method": {"name": "HSE06, without phonons or spin–orbit coupling, but for the values that name the coupling", "program": "dft", "known_error": "In our tests on 150 semiconductors to which it gave 1 to 4 eV, HSE06 missed the measured gap by 0.3 eV on average, and was up to about 1 eV too narrow in ionic ones."}, "notes": ["The change that spin–orbit coupling makes to the gap is from HSE06 made self-consistent with it.", "HSE06's band edges weren't searched for again with the coupling, so its gap with that may really be narrower.", "In our tests on 16 gaps under 4 eV, HSE06 with the coupling was 0.2 eV narrower than measured on average, and it can be 1 eV narrower in an ionic crystal."], "caution": "The crystal's structure or ground state is in some doubt; see the notes after the results.", "values": {"band_gap_eV": 1.93, "gap_type": "direct", "valence_top_at": "Γ", "conduction_bottom_at": "Γ", "least_direct_gap_eV": 1.93, "band_gap_with_spin_orbit_eV": 1.72, "least_direct_gap_with_spin_orbit_eV": 1.72}, "structure": {"origin_choice": 2, "cell": {"a": 14.67}, "sites": [["Na", "16c", 0, 0, 0], ["Na", "48f", 0.4012, 0.125, 0.125], ["Hf", "8a", 0.125, 0.125, 0.125], ["Sb", "32e", 0.2345, 0.2345, 0.2345]], "relaxed_in": "r²SCAN+rVV10", "starting_structure": "a guess, made by putting other elements into another crystal's structure, and relaxing or resizing it with learned potentials"}, "ground_state": {"method": "r²SCAN+rVV10", "program": "dft", "energy_above_hull_meV_per_atom": 0, "band_gap_eV": 1.73, "band_gap_with_spin_orbit_eV": 1.53, "magnetic_order": "none"}, "notes_on_the_results": {"notes": ["The remaining notes are on the crystal's structure and ground state.", "The ground state's band edges weren't searched for again with spin–orbit coupling, so its gap with that may be too wide."]}, "run_times": {"this_property": ["HSE06 single point with band energies (26 atoms, 16 k-points, bands at 2 k-points): 33 s on 32 vCPUs (Intel Xeon).", "HSE06 single point (26 atoms, 2×2×2 k-mesh): 36 s on 16 vCPUs (Intel Xeon).", "HSE06+SOC single point (26 atoms, 2×2×2 k-mesh): 1.8 min on 32 vCPUs (Intel Xeon).", "Together these used 84 vCPU-minutes."]}}